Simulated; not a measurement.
{"series": "Paramagnetic pairs with a vacancy of La in hexagonal La₂O₃, at the charge +1", "what_changes": "its partner (a small v is a vacancy)", "about": "These values are gathered from the members' own records, and the series may have further members that aren't given here. A pair of members is compared in the methods that have both. The methods disagree on it if two put it in opposite orders, each by more than any stated margin, and it's otherwise too close to tell if one is within that margin. Signs are counted likewise. A percentage is null where the mean size is within the margin. Agreement between methods doesn't show that they're right.", "quantities": [{"quantity": "the principal hyperfine coupling of ¹³⁹La, for the shell and along the axis where it's largest in HSE06, in MHz", "methods_and_checks": ["These are calculated by DFT in VASP, in HSE06, a dielectric-dependent PBE0, r²SCAN and PBEsol, all at HSE06's static structure, with no spin–orbit coupling. Even in the hybrids, a small isotropic part can be off by tens of per cent or more for that reason, as each record's tests on radicals show. Each cell has one k-point. For the same spin density a coupling goes as 1/S. Against measured couplings, HSE06's median error in size was 7% for nuclei other than transition-metal guests' own, which passed our check, and 39% for those, which missed it: d³ and d⁵ ions were too small, and the d⁷ and d⁸ ions of Co, Ni and Cu too large."], "members": [{"member": "Hf_La, S = 1/2", "note": "perhaps not the lowest state", "HSE06": 32.2, "DD-PBE0": 32.9, "r²SCAN": 42.9, "PBEsol": 39.0}, {"member": "N_O, S = 1/2", "note": "on site 2 of O's 2 kinds (4 La at a mean 2.39 Å in the crystal)", "HSE06": 28.8, "DD-PBE0": 29.5, "r²SCAN": 28.0, "PBEsol": 36.5}], "agreement": {"margin": 1.0, "all methods": {"on_each_member's_sign": {"agree": 2, "disagree": 0}, "on_each_pair's_order": {"agree": 1, "disagree": 0}}, "DD-PBE0 against HSE06": {"on_each_member's_sign": {"agree": 2, "disagree": 0}, "on_each_pair's_order": {"agree": 1, "disagree": 0}, "mean_difference": 0.7, "mean_absolute_difference_as_percent_of_the_mean_size": 2.3, "mean_absolute_difference_in_changes_between_members_as_percent_of_their_mean_size": 0.0}, "r²SCAN against HSE06": {"on_each_member's_sign": {"agree": 2, "disagree": 0}, "on_each_pair's_order": {"agree": 1, "disagree": 0}, "mean_difference": 4.95, "mean_absolute_difference_as_percent_of_the_mean_size": 18.9, "mean_absolute_difference_in_changes_between_members_as_percent_of_their_mean_size": 338.2}, "PBEsol against HSE06": {"on_each_member's_sign": {"agree": 2, "disagree": 0}, "on_each_pair's_order": {"agree": 1, "disagree": 0}, "mean_difference": 7.25, "mean_absolute_difference_as_percent_of_the_mean_size": 23.8, "mean_absolute_difference_in_changes_between_members_as_percent_of_their_mean_size": 26.5}}}, {"quantity": "the principal hyperfine coupling of ¹⁷O, for the shell and along the axis where it's largest in HSE06, in MHz", "methods_and_checks": ["These are calculated by DFT in VASP, in HSE06, a dielectric-dependent PBE0, r²SCAN and PBEsol, all at HSE06's static structure, with no spin–orbit coupling. Even in the hybrids, a small isotropic part can be off by tens of per cent or more for that reason, as each record's tests on radicals show. Each cell has one k-point. For the same spin density a coupling goes as 1/S. Against measured couplings, HSE06's median error in size was 7% for nuclei other than transition-metal guests' own, which passed our check, and 39% for those, which missed it: d³ and d⁵ ions were too small, and the d⁷ and d⁸ ions of Co, Ni and Cu too large."], "members": [{"member": "Hf_La, S = 1/2", "note": "perhaps not the lowest state", "HSE06": -236.0, "DD-PBE0": -232.0, "r²SCAN": -252.0, "PBEsol": -178.0}, {"member": "N_O, S = 1/2", "note": "on site 2 of O's 2 kinds (4 La at a mean 2.39 Å in the crystal)", "HSE06": -76.5, "DD-PBE0": -75.3, "r²SCAN": -84.6, "PBEsol": -63.0}], "agreement": {"margin": 1.0, "all methods": {"on_each_member's_sign": {"agree": 2, "disagree": 0}, "on_each_pair's_order": {"agree": 1, "disagree": 0}}, "DD-PBE0 against HSE06": {"on_each_member's_sign": {"agree": 2, "disagree": 0}, "on_each_pair's_order": {"agree": 1, "disagree": 0}, "mean_difference": 2.6, "mean_absolute_difference_as_percent_of_the_mean_size": 1.7, "mean_absolute_difference_in_changes_between_members_as_percent_of_their_mean_size": 1.8}, "r²SCAN against HSE06": {"on_each_member's_sign": {"agree": 2, "disagree": 0}, "on_each_pair's_order": {"agree": 1, "disagree": 0}, "mean_difference": -12.0, "mean_absolute_difference_as_percent_of_the_mean_size": 7.7, "mean_absolute_difference_in_changes_between_members_as_percent_of_their_mean_size": 5.0}, "PBEsol against HSE06": {"on_each_member's_sign": {"agree": 2, "disagree": 0}, "on_each_pair's_order": {"agree": 1, "disagree": 0}, "mean_difference": 35.8, "mean_absolute_difference_as_percent_of_the_mean_size": 22.9, "mean_absolute_difference_in_changes_between_members_as_percent_of_their_mean_size": 27.9}}}]}